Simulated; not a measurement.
{"reaction": "Hf(CH3O)2(NH2)2 + NH3 → Hf(CH3O)(NH2)3 + CH3OH", "what": "Protolysis in the gas: the NH2 of NH3 takes the place of CH3O on Hf, and that leaves with its H.", "about": "One reaction of two uncharged molecules in the gas. The first is a precursor for atomic layer or chemical vapour deposition, a fragment of one or the product of its earlier exchanges, and the other a co-reactant, etchant, by-product or radical that it may meet. Such reactions run where doses overlap, and are only analogues of those on a surface. The reaction was listed by rule, so the same pair may react faster in another way, and its molecules may never have been made. Each is taken as a monomer, though some, such as BH3 and many of Al's, dimerise. Formulas show which atoms are joined, and no multiple bonds.", "method": {"program": "PySCF 2.15.1, in Gaussian basis sets with density fitting. Elements beyond Kr have scalar-relativistic core potentials, and lighter ones no relativity.", "search": "The learned potential OrbMol-v2 searched each molecule's shapes, conformers and spins. It sought the path from random guesses with the bonds half made, and by drawing the free molecules together, and followed each saddle down on both sides. Isomers of one complex are taken to interconvert freely.", "structures": "The lowest few forms of each molecule and the lowest path's saddles were relaxed in ωB97X-D3(BJ), in def2-TZVP with def2-SVP on C and H. So were that path's intermediates, and the reactants' complex and the deepest one where the potential binds them by over 34 kJ/mol, in one whole spin. That functional also gave the harmonic vibrations (by finite differences), the dipoles, the Mayer bond orders and the Hirshfeld charges, whose free atoms are spherical, spin-restricted Hartree–Fock ones.", "energies": "Single points on those structures in def2-TZVPD, with no counterpoise correction. ωB97M-V is the main method, and each molecule has the spin that is lowest in it. Open shells are unrestricted, and so is a singlet saddle, pair's complex or molecule with a partly filled d shell, where ωB97X-D3(BJ) finds that lower. Those states were tested for stability only in that functional, from which the others start. The d⁰ molecules of Cr, Ru and Os were tested too, unless a doubt says otherwise, but are taken as open shells only where all four functionals prefer that by 8 kJ/mol or more, since exact exchange favours it. Other singlet molecules are restricted and untested. r²SCAN has no exact exchange, and usually puts barriers too low. Spin–orbit coupling is left out, but for the levels of free O, OH and halogen atoms, which are from separate first-order PBE0 runs in our DFT code.", "CCSD(T)": "On restricted Hartree–Fock orbitals with a frozen core, in def2-TZVPP, plus MP2's change on going to def2-QZVPP. It isn't extrapolated to a complete basis. Transition metals' outer s and p shells, and the d shells of Ga to Br and In to I, are correlated in these valence bases with no counterpoise correction, which overbinds their saddles and complexes (by up to 26 kJ/mol, or 39%, in a few tests in MP2).", "thermal_terms": "Ideal gases at 1 bar, of rigid rotors with unscaled harmonic vibrations, each in one conformer. The entropy of modes under about 100 cm⁻¹ is damped by Grimme's formula. All the methods share these terms.", "rates": "Transition-state theory from the free reactants over each saddle, with Eckart's tunnelling. That is in series with their meeting, as hard spheres 5 Å across, and with the products' parting, by detailed balance with such a meeting (or for a single product, with its falling apart at kT/h). They're forward rates, in the limit of high pressure, with any complex in a steady state. An error of 10 kJ/mol changes one eightfold at 300 °C. The shared entropies' error can be tenfold too, and isn't in the spread."}, "known_errors": ["Against measurements on small molecules, ωB97M-V missed three of our five marks. Its reaction enthalpies are off by 7 kJ/mol on average (8%) in 27 cases with no transition metal, which passed, and by 20 (24%) in 14 with one, which missed. Its 16 rates of abstraction are off threefold on average, which passed. Its 12 other rates are off twentyfold, and their changes between like cases by 106%, which missed. The worst are its only two of transition metals: Ti(NMe2)4 with NH3 is ten million times too slow, for no known reason, and Fe(CO)4 with H2, which changes spin, 20,000 times too fast. Its 20 activation energies are off by 7 kJ/mol (42%), which missed. In that order CCSD(T), which lacks that Ti case, is off by 6%, 16%, elevenfold, eightfold and 21%. Four more cases have no calculated rate. Nearly all the rates are of silanes and germanes, and none is of Mo, W, Ru, Rh or Ir, nor of an exchange between centres, a silylation, an addition to an oxo or a transfer of O.", "In 47 random cases with a rate, most of them small, a separate search from other random starts gave one over ten times higher in 1 (2%), by 300,000 times, and over ten times lower in 2.", "DFT refines only the potential's lowest saddle for a stage, unless that fails. "], "molecules": {"Hf(CH3O)2(NH2)2": {"spin": "singlet", "reacting_bonds": ["Hf–O 1.93 Å, order 1.02"], "charges_e": ["Hf +0.82"], "dipole_D": 0.39, "symmetry_number": 2}, "NH3": {"spin": "singlet", "reacting_bonds": ["H–N 1.01 Å, order 1.00"], "dipole_D": 1.7, "symmetry_number": 3}, "Hf(CH3O)(NH2)3": {"spin": "singlet", "reacting_bonds": ["Hf–N 2.05 Å, order 1.07"], "charges_e": ["Hf +0.80"], "dipole_D": 0.53, "symmetry_number": 3}, "CH3OH": {"spin": "singlet", "reacting_bonds": ["H–O 0.96 Å, order 0.98"], "dipole_D": 1.78, "symmetry_number": 1}}, "reaction_enthalpy_at_298_K_kJ_mol": {"ωB97M-V": 72.8, "PW6B95-D3(BJ)": 75.3, "PBE0-D3(BJ)": 71.7, "r²SCAN-D4": 75.5, "CCSD(T)": 74.8, "range": "3.8 kJ/mol, 5% of their mean size", "signs": "agree"}, "of_which_zero_point_kJ_mol": 0.6, "reaction_entropy_at_298_K_J_mol_K": 7.0, "ωB97M-V_reaction_free_energy_at_1_bar_kJ_mol": {"100 °C": 69.4, "200 °C": 67.5, "300 °C": 65.3, "400 °C": 62.9}, "paths": [{"whole_spin": "singlet", "tries": 200, "path": "The lowest found. A lower one may exist.", "stages": [{"saddle_between": "the reactants' complex and the products' complex, by descents on the potential, whose saddle is like this one", "imaginary_mode_cm-1": "792i", "enthalpy_over_the_free_reactants_at_298_K_kJ_mol": {"ωB97M-V": 18.9, "PW6B95-D3(BJ)": 26.7, "PBE0-D3(BJ)": 15.5, "r²SCAN-D4": 11.6, "CCSD(T)": 17.6, "range": "15.1 kJ/mol, 84% of their mean size", "signs": "agree"}, "of_which_zero_point_kJ_mol": 0.8, "entropy_at_298_K_J_mol_K": -171.4, "parting": ["Hf–O 2.26 Å, order 0.44", "H–N 1.38 Å, order 0.39"], "forming": ["Hf–N 2.23 Å, order 0.67", "H–O 1.15 Å, order 0.54"], "charge_on_the_first_reactants_atoms_e": -0.01, "structure_Å": "Hf 0.00 0.00 0.00; C -0.35 -0.86 -3.25; H -0.77 -1.69 -3.86; H 0.73 -0.80 -3.44; H -0.82 0.08 -3.59; O -0.64 -1.06 -1.89; C 1.45 0.80 2.87; H 0.75 1.21 3.62; H 2.25 1.54 2.71; H 1.90 -0.11 3.30; O 0.79 0.52 1.68; N -1.99 0.33 0.37; H -2.40 0.78 1.18; H -2.72 0.19 -0.33; N 1.06 1.26 -1.25; H 1.68 1.98 -0.91; H 0.90 1.42 -2.23; N 0.58 -2.15 -0.12; H 1.56 -2.39 -0.16; H 0.13 -2.83 0.48; H -0.05 -1.87 -1.32"}], "lowest_complexes_found": [{"what": "the reactants' complex", "enthalpy_over_the_free_reactants_at_298_K_kJ_mol": {"ωB97M-V": -60.9, "PW6B95-D3(BJ)": -53.2, "PBE0-D3(BJ)": -55.4, "r²SCAN-D4": -59.3, "range": "7.7 kJ/mol, 13% of their mean size", "signs": "agree"}, "entropy_at_298_K_J_mol_K": -145.5, "parting": ["Hf–O 1.99 Å, order 0.92", "H–N 1.01 Å, order 0.98"], "forming": ["Hf–N 2.43 Å, order 0.28", "H–O 2.79 Å, order 0.00"], "charge_on_the_first_reactants_atoms_e": -0.26}]}], "rates": {"°C": [100, 200, 300, 400], "log10_rate_constant_cm3_per_molecule_and_s": {"ωB97M-V": [-19.1, -17.3, -16.5, -16.1], "PW6B95-D3(BJ)": [-19.6, -18.0, -17.2, -16.7], "PBE0-D3(BJ)": [-19.0, -17.0, -16.2, -15.8], "r²SCAN-D4": [-19.5, -17.1, -16.0, -15.5], "CCSD(T)": [-19.4, -17.3, -16.4, -16.0], "range": [0.6, 1.0, 1.2, 1.2]}, "ωB97M-V_log10_chance_per_collision": [-9.9, -8.1, -7.4, -6.9], "ωB97M-V_limited_at_300_°C_by": "a saddle", "ωB97M-V_tunnelling_factor_at_the_highest_saddle": [1.0, 1.0, 1.0, 1.0]}, "run_times": ["search over shapes, conformers and spins, with the learned potential OrbMol-v2, 4 runs (4 to 17 atoms): 12 to 71 s each on 4 vCPUs (AMD EPYC, Intel Xeon).", "ωB97X-D3(BJ) relaxations and vibrations, and single points in four functionals, in PySCF, 2 runs (15 to 17 atoms): 613 to 632 s each on 8 vCPUs (AMD EPYC).", "ωB97X-D3(BJ) relaxations and vibrations, and single points in four functionals, in PySCF, 2 runs (4 to 6 atoms): 16 to 31 s each on 4 vCPUs (AMD EPYC).", "search for a reaction's path, with the learned potential OrbMol-v2, 2 runs (21 atoms): 757 to 964 s each on 16 vCPUs (AMD EPYC).", "ωB97X-D3(BJ) saddle search and vibrations, and single points in four functionals, in PySCF (21 atoms): 1,671 s on 8 vCPUs (AMD EPYC).", "ωB97X-D3(BJ) relaxation of a complex, its vibrations, and single points in four functionals, in PySCF (21 atoms): 2,060 s on 8 vCPUs (AMD EPYC).", "CCSD(T) in a triple-zeta basis, and MP2 in that and a quadruple-zeta one, in PySCF, 2 runs (17 to 21 atoms): 1,886 to 7,036 s each on 32 vCPUs (AMD EPYC).", "CCSD(T) in a triple-zeta basis, and MP2 in that and a quadruple-zeta one, in PySCF, 2 runs (4 to 6 atoms): 8 to 21 s each on 4 vCPUs (AMD EPYC).", "CCSD(T) in a triple-zeta basis, and MP2 in that and a quadruple-zeta one, in PySCF (15 atoms): 3,001 s on 16 vCPUs (AMD EPYC)."]}